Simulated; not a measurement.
{"formula": "Ba5Al2Si7", "space_group": "C2/m", "property": "Bader charges", "method": {"name": "r²SCAN, with Bader's analysis of the density", "program": "our DFT code", "known_error": "In our tests on over 100 crystals, our DFT code's and VASP's mean charges of an element differed by 0.01 e in the median, and by about 0.3 e at most, in perchlorates, where our DFT code's match a calculation with all the electrons."}, "notes": ["Sites are numbered by element in the order of the structure's list, and are given only where an element's atoms differ by 0.05 e or more.", "A Bader charge is not an oxidation state: in a salt it's usually smaller, and in an alloy it also counts how the atoms share the space.", "Our own script averages the atoms' charges, and gives any maximum of the density on a bond between two like atoms of a non-metal or metalloid to those atoms.", "Electrons between the atoms, as in an electride, count as an atom's unless the density has a maximum there."], "values": {"mean_charges_e": {"Ba": 1.2, "Al": 1.29, "Si": -1.23}, "charges_of_unlike_sites_e": {"Ba1": 1.21, "Ba2": 1.18, "Ba3": 1.23, "Ba4": 1.2, "Si1": -1.52, "Si2": -0.88, "Si3": -1.25, "Si4": -0.69, "Si5": -1.81, "Si6": -1.22}, "mean_basin_volumes_Å3": {"Ba": 29.0, "Al": 13.9, "Si": 31.6}}, "structure": {"cell": {"a": 8.512, "b": 10.365, "c": 18.336, "beta": 103.15}, "sites": [["Ba", "4g", 0, 0.2104, 0], ["Ba", "4h", 0, 0.2495, 0.5], ["Ba", "4i", 0.2577, 0, 0.8563], ["Ba", "8j", 0.1531, 0.2247, 0.2875], ["Al", "4i", 0.2766, 0, 0.57], ["Al", "4i", 0.4228, 0, 0.2359], ["Si", "4i", 0.0729, 0, 0.6465], ["Si", "4i", 0.1494, 0, 0.1427], ["Si", "4i", 0.2059, 0, 0.4317], ["Si", "4i", 0.3203, 0, 0.052], ["Si", "4i", 0.434, 0, 0.37], ["Si", "8j", 0.1515, 0.3235, 0.8585]], "relaxed_in": "r²SCAN", "starting_structure": "a guess, made by putting other elements into another crystal's structure, and relaxing or resizing it with learned potentials"}, "ground_state": {"method": "r²SCAN", "program": "our DFT code", "energy_above_hull_meV_per_atom": 0, "magnetic_order": "none"}, "run_times": {"this_property": ["Our DFT code, r²SCAN single point with Bader charges (28 atoms, 120 k-points): 33 s on 16 vCPUs (AMD EPYC)."]}}